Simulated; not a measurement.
{"series": "A free film of polar orthorhombic (Pca2₁) ZrO2 with (111) faces, 5 layers of cations thick, at its crystal's own lattice, with n × (HF taken up) on each face of the cell", "what_changes": "the number n", "about": "These values are gathered from the members' own records, and the series may have further members that aren't given here. A pair of members is compared in the methods that have both. The methods disagree on it if two put it in opposite orders, each by more than any stated margin, and it's otherwise too close to tell if one is within that margin. Signs are counted likewise. A percentage is null where the mean size is within the margin. Agreement between methods doesn't show that they're right.", "quantities": [{"quantity": "the film's energy over the compound's usual crystal, against free HF at 0 K, in meV per cation", "methods_and_checks": ["Single points, in VASP unless another code is named, on r²SCAN+rVV10 structures that the learned potential PET-MAD searched, at 0 K with static nuclei. One-shot HSE06 is HSE06's energy and levels on r²SCAN+rVV10's orbitals, without self-consistency. It hasn't been checked against measurements. A search with twice the effort, from another seed, found a lower form, by over 0.02 J/m², in 3 of 34 films with an ending or moved ions that keep their phase. The largest gain was 0.09 J/m², or 8% of their mean surface energy. The records give the forms so found, but a film with no such start may have missed as much."], "members": [{"member": "n = 1", "note": "A film that we count as having left this phase is 0.05 J/m² lower in r²SCAN+rVV10. Its faces have over 11 μC/cm² of uncancelled charge.", "r²SCAN+rVV10": 265.4, "r²SCAN": 222.7, "PBEsol": 218.2, "LDA": 235.6, "one-shot HSE06": 217.8}, {"member": "n = 4", "note": "Its faces have over 11 μC/cm² of uncancelled charge. Some of its molecules are on no cation, and its levels depend on how those are turned, so they aren't compared.", "r²SCAN+rVV10": -201.1, "r²SCAN": -211.6, "PBEsol": -183.3, "LDA": -263.5, "one-shot HSE06": -160.8}], "agreement": {"margin": 3.0, "all methods": {"on_each_member's_sign": {"agree": 2, "disagree": 0}, "on_each_pair's_order": {"agree": 1, "disagree": 0}}, "r²SCAN against r²SCAN+rVV10": {"on_each_member's_sign": {"agree": 2, "disagree": 0}, "on_each_pair's_order": {"agree": 1, "disagree": 0}, "mean_difference": -26.6, "mean_absolute_difference_as_percent_of_the_mean_size": 11.4, "mean_absolute_difference_in_changes_between_members_as_percent_of_their_mean_size": 6.9}, "PBEsol against r²SCAN+rVV10": {"on_each_member's_sign": {"agree": 2, "disagree": 0}, "on_each_pair's_order": {"agree": 1, "disagree": 0}, "mean_difference": -14.7, "mean_absolute_difference_as_percent_of_the_mean_size": 13.9, "mean_absolute_difference_in_changes_between_members_as_percent_of_their_mean_size": 13.9}, "LDA against r²SCAN+rVV10": {"on_each_member's_sign": {"agree": 2, "disagree": 0}, "on_each_pair's_order": {"agree": 1, "disagree": 0}, "mean_difference": -46.1, "mean_absolute_difference_as_percent_of_the_mean_size": 19.8, "mean_absolute_difference_in_changes_between_members_as_percent_of_their_mean_size": 7.0}, "one-shot HSE06 against r²SCAN+rVV10": {"on_each_member's_sign": {"agree": 2, "disagree": 0}, "on_each_pair's_order": {"agree": 1, "disagree": 0}, "mean_difference": -3.65, "mean_absolute_difference_as_percent_of_the_mean_size": 18.8, "mean_absolute_difference_in_changes_between_members_as_percent_of_their_mean_size": 18.8}}}, {"quantity": "the energy of the change from the bare film, against free HF at 0 K, in eV for each (HF taken up)", "methods_and_checks": ["Single points, in VASP unless another code is named, on r²SCAN+rVV10 structures that the learned potential PET-MAD searched, at 0 K with static nuclei. One-shot HSE06 is HSE06's energy and levels on r²SCAN+rVV10's orbitals, without self-consistency. It hasn't been checked against measurements. A search with twice the effort, from another seed, found a lower form, by over 0.02 J/m², in 3 of 34 films with an ending or moved ions that keep their phase. The largest gain was 0.09 J/m², or 8% of their mean surface energy. The records give the forms so found, but a film with no such start may have missed as much."], "members": [{"member": "n = 1", "note": "A film that we count as having left this phase is 0.05 J/m² lower in r²SCAN+rVV10. Its faces have over 11 μC/cm² of uncancelled charge.", "r²SCAN+rVV10": -2.232, "r²SCAN": -2.124, "PBEsol": -2.028, "LDA": -2.426, "one-shot HSE06": -2.003}, {"member": "n = 4", "note": "Its faces have over 11 μC/cm² of uncancelled charge. Some of its molecules are on no cation, and its levels depend on how those are turned, so they aren't compared.", "r²SCAN+rVV10": -1.724, "r²SCAN": -1.617, "PBEsol": -1.511, "LDA": -1.854, "one-shot HSE06": -1.447}], "agreement": {"margin": 0.03, "all methods": {"on_each_member's_sign": {"agree": 2, "disagree": 0}, "on_each_pair's_order": {"agree": 1, "disagree": 0}}, "r²SCAN against r²SCAN+rVV10": {"on_each_member's_sign": {"agree": 2, "disagree": 0}, "on_each_pair's_order": {"agree": 1, "disagree": 0}, "mean_difference": 0.108, "mean_absolute_difference_as_percent_of_the_mean_size": 5.4, "mean_absolute_difference_in_changes_between_members_as_percent_of_their_mean_size": 0.2}, "PBEsol against r²SCAN+rVV10": {"on_each_member's_sign": {"agree": 2, "disagree": 0}, "on_each_pair's_order": {"agree": 1, "disagree": 0}, "mean_difference": 0.209, "mean_absolute_difference_as_percent_of_the_mean_size": 10.5, "mean_absolute_difference_in_changes_between_members_as_percent_of_their_mean_size": 1.8}, "LDA against r²SCAN+rVV10": {"on_each_member's_sign": {"agree": 2, "disagree": 0}, "on_each_pair's_order": {"agree": 1, "disagree": 0}, "mean_difference": -0.162, "mean_absolute_difference_as_percent_of_the_mean_size": 8.2, "mean_absolute_difference_in_changes_between_members_as_percent_of_their_mean_size": 12.6}, "one-shot HSE06 against r²SCAN+rVV10": {"on_each_member's_sign": {"agree": 2, "disagree": 0}, "on_each_pair's_order": {"agree": 1, "disagree": 0}, "mean_difference": 0.253, "mean_absolute_difference_as_percent_of_the_mean_size": 12.8, "mean_absolute_difference_in_changes_between_members_as_percent_of_their_mean_size": 9.4}}}, {"quantity": "the polar shift in the film's middle, as a percentage of the crystal's", "methods_and_checks": ["Single points, in VASP unless another code is named, on r²SCAN+rVV10 structures that the learned potential PET-MAD searched, at 0 K with static nuclei. One-shot HSE06 is HSE06's energy and levels on r²SCAN+rVV10's orbitals, without self-consistency. It hasn't been checked against measurements. A search with twice the effort, from another seed, found a lower form, by over 0.02 J/m², in 3 of 34 films with an ending or moved ions that keep their phase. The largest gain was 0.09 J/m², or 8% of their mean surface energy. The records give the forms so found, but a film with no such start may have missed as much. With hydrogen on the faces, the levels depend on which of several nearly tied arrangements is lowest. In 33 of our first 94 watered films with several forms, those within 0.1 eV of each other differed by over 0.5 eV in the vacuum's step, and by up to 1.9 eV, or 30% of an ionisation energy."], "members": [{"member": "n = 1", "note": "A film that we count as having left this phase is 0.05 J/m² lower in r²SCAN+rVV10. Its faces have over 11 μC/cm² of uncancelled charge.", "r²SCAN+rVV10": 64.0}, {"member": "n = 4", "note": "Its faces have over 11 μC/cm² of uncancelled charge. Some of its molecules are on no cation, and its levels depend on how those are turned, so they aren't compared.", "r²SCAN+rVV10": 74.0}]}]}